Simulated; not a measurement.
{"series": "Adsorption of aniline on monoclinic ZrO₂(-111)", "what_changes": "how the surface is ended", "about": "These values are gathered from the members' own records, and the series may have further members that aren't given here. A pair of members is compared in the methods that have both. The methods disagree on it if two put it in opposite orders, each by more than any stated margin, and it's otherwise too close to tell if one is within that margin. Signs are counted likewise. A percentage is null where the mean size is within the margin. Agreement between methods doesn't show that they're right.", "quantities": [{"quantity": "adsorption energy, in eV", "methods_and_checks": ["Plane-wave PAW DFT, with one adsorbate in a periodic slab's cell. A learned potential proposed the poses, r²SCAN+rVV10 relaxed the best, and the other functionals took its lowest structure, which they relaxed again on metals and left as it was elsewhere, so another form may be lower in them. Each value is for the lowest structure found in which the adsorbate stays whole, counted from the clean slab and the free adsorbate, and is negative for binding. A member that reacted in every start, or in effect in its lowest structure, is missing. Reactions weren't searched for and no barrier was calculated, so a member with no remark on a lower product may be only metastable too. Members can also differ in their cell, as each one's coverage shows, and unlike surfaces in their slab's thickness and in how fully they're ended."], "members": [{"member": "bare monoclinic ZrO₂(-111)", "note": "0.8 per nm²; N bonded to the surface's Zr at 2.48 Å, hydrogen-bonded", "r²SCAN+rVV10": -1.69, "rev-vdW-DF2": -1.46, "RPBE-D3": -1.48, "HSE06-D3": -1.84, "ωB97M-V": -1.86}, {"member": "fluorinated monoclinic ZrO₂(-111), with 18.0 F per nm²", "note": "0.8 per nm²; N bonded to the surface's Zr at 2.46 Å, hydrogen-bonded, with 1 Zr–F bond of the slab opened; counted from a metastable form of the clean slab; its class is unchecked against measurements", "r²SCAN+rVV10": -1.4, "rev-vdW-DF2": -1.19, "RPBE-D3": -1.11, "HSE06-D3": -1.52, "ωB97M-V": -1.5}, {"member": "hydroxylated monoclinic ZrO₂(-111), with 4.5 bridging OH per nm²", "note": "0.8 per nm²; N bonded to the surface's Zr at 2.44 Å, hydrogen-bonded, with 1 Zr–O bond of the slab opened; its class is unchecked against measurements", "r²SCAN+rVV10": -1.47, "rev-vdW-DF2": -1.28, "RPBE-D3": -1.35, "HSE06-D3": -1.72, "ωB97M-V": -1.59}, {"member": "hydroxylated monoclinic ZrO₂(-111), with 2.3 terminal OH, 2.3 bridging OH and 2.3 H₂O per nm²", "note": "0.8 per nm²; N bonded to the surface's Zr at 2.49 Å, hydrogen-bonded; its class is unchecked against measurements", "r²SCAN+rVV10": -1.34, "rev-vdW-DF2": -1.14, "RPBE-D3": -1.17, "HSE06-D3": -1.41, "ωB97M-V": -1.39}], "agreement": {"margin": 0.05, "all methods": {"on_each_member's_sign": {"agree": 4, "disagree": 0}, "on_each_pair's_order": {"agree": 5, "disagree": 1}}, "rev-vdW-DF2 against r²SCAN+rVV10": {"on_each_member's_sign": {"agree": 4, "disagree": 0}, "on_each_pair's_order": {"agree": 5, "disagree": 0, "too_close_to_tell": 1}, "mean_difference": 0.208, "mean_absolute_difference_as_percent_of_the_mean_size": 14.1, "mean_absolute_difference_in_changes_between_members_as_percent_of_their_mean_size": 11.6}, "RPBE-D3 against r²SCAN+rVV10": {"on_each_member's_sign": {"agree": 4, "disagree": 0}, "on_each_pair's_order": {"agree": 5, "disagree": 1}, "mean_difference": 0.197, "mean_absolute_difference_as_percent_of_the_mean_size": 13.4, "mean_absolute_difference_in_changes_between_members_as_percent_of_their_mean_size": 49.1}, "HSE06-D3 against r²SCAN+rVV10": {"on_each_member's_sign": {"agree": 4, "disagree": 0}, "on_each_pair's_order": {"agree": 6, "disagree": 0}, "mean_difference": -0.148, "mean_absolute_difference_as_percent_of_the_mean_size": 10.0, "mean_absolute_difference_in_changes_between_members_as_percent_of_their_mean_size": 50.9}, "ωB97M-V against r²SCAN+rVV10": {"on_each_member's_sign": {"agree": 4, "disagree": 0}, "on_each_pair's_order": {"agree": 6, "disagree": 0}, "mean_difference": -0.11, "mean_absolute_difference_as_percent_of_the_mean_size": 7.5, "mean_absolute_difference_in_changes_between_members_as_percent_of_their_mean_size": 33.9}}}]}